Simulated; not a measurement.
{"series": "Competing phases: a (100) superlattice of rutile TiO₂ and GeO₂, stress-free", "what_changes": "the number of planes of each", "about": "These values are gathered from the members' own records, and the series may have further members that aren't given here. A pair of members is compared in the methods that have both. The methods disagree on it if two put it in opposite orders, each by more than any stated margin, and it's otherwise too close to tell if one is within that margin. Signs are counted likewise. A percentage is null where the mean size is within the margin. Agreement between methods doesn't show that they're right.", "quantities": [{"quantity": "its energy over the compounds into which it could split, in meV per formula unit", "methods_and_checks": ["DFT in VASP at 0 K, in small ordered cells, from structures that the learned potential PET-MAD proposed. Each functional has its own relaxations, but for HSE06, which is on the r²SCAN+rVV10 structures. For such cells it has no check against measurements."], "members": [{"member": "7 and 1", "r²SCAN+rVV10": 6.1, "PBEsol": 1.5, "LDA": 2.2, "HSE06": 8.1}, {"member": "5 and 1", "r²SCAN+rVV10": 7.9, "PBEsol": 1.9, "LDA": 2.8, "HSE06": 10.4}, {"member": "3 and 1", "r²SCAN+rVV10": 11.3, "PBEsol": 2.9, "LDA": 4.1, "HSE06": 14.4}, {"member": "2 and 1", "r²SCAN+rVV10": 9.1, "PBEsol": -1.8, "LDA": 0.2, "HSE06": 12.9}, {"member": "1 and 1", "r²SCAN+rVV10": 23.0, "PBEsol": 9.0, "LDA": 12.3, "HSE06": 25.9}, {"member": "2 and 2", "r²SCAN+rVV10": 10.0, "PBEsol": -0.5, "LDA": 0.6, "HSE06": 14.0}, {"member": "3 and 3", "r²SCAN+rVV10": 13.6, "PBEsol": 4.8, "LDA": 5.3, "HSE06": 17.9}, {"member": "1 and 3", "r²SCAN+rVV10": 12.1, "PBEsol": 3.5, "LDA": 5.0, "HSE06": 15.1}], "agreement": {"margin": 1.5, "all methods": {"on_each_member's_sign": {"agree": 5, "disagree": 1, "too_close_to_tell": 2}, "on_each_pair's_order": {"agree": 14, "disagree": 4, "too_close_to_tell": 10}}, "PBEsol against r²SCAN+rVV10": {"on_each_member's_sign": {"agree": 5, "disagree": 1, "too_close_to_tell": 2}, "on_each_pair's_order": {"agree": 17, "disagree": 3, "too_close_to_tell": 8}, "mean_difference": -8.97, "mean_absolute_difference_as_percent_of_the_mean_size": 77.1, "mean_absolute_difference_in_changes_between_members_as_percent_of_their_mean_size": 61.6}, "LDA against r²SCAN+rVV10": {"on_each_member's_sign": {"agree": 6, "disagree": 0, "too_close_to_tell": 2}, "on_each_pair's_order": {"agree": 17, "disagree": 3, "too_close_to_tell": 8}, "mean_difference": -7.58, "mean_absolute_difference_as_percent_of_the_mean_size": 65.1, "mean_absolute_difference_in_changes_between_members_as_percent_of_their_mean_size": 48.1}, "HSE06 against r²SCAN+rVV10": {"on_each_member's_sign": {"agree": 8, "disagree": 0}, "on_each_pair's_order": {"agree": 21, "disagree": 0, "too_close_to_tell": 7}, "mean_difference": 3.2, "mean_absolute_difference_as_percent_of_the_mean_size": 27.5, "mean_absolute_difference_in_changes_between_members_as_percent_of_their_mean_size": 16.8}}}]}